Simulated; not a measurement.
{"material": "C2/c Nb₂O₅(100) on Pbca HfO₂(011)", "family": "junctions of semiconductors and insulators", "design": {"substrate": "HfO2 Pbca", "film": "Nb2O5", "fit": 1}, "method": "One abrupt interface between two stoichiometric slabs in vacuum, at 0 K, with the film strained to the substrate. Indices are on the axes of each space group's standard setting. Each crystal was relaxed beforehand in r²SCAN+rVV10 in VASP. The learned potential PET-MAD ranked its faces and endings, and with D3 chose the arrangement, and but for magnetic metals and some other magnets set the film's thinning and inner displacements and each slab's far face, which DFT holds as they are. r²SCAN+rVV10 in our DFT code (PAW, 480 eV, dipole correction) relaxed up to 6 Å on each side of the interface, and the same atoms of each slab alone, for up to three pairs of endings. The values are those of the pair with the highest work of separation less the cost of its two cuts, which is the potential's less what the bare slabs gain in DFT. Band edges are those of the unstrained bulk crystals in HSE06, plus any spin–orbit shift from r²SCAN in VASP, lined up by the atoms' potentials in each slab's middle, and followed to the interface along any field there.", "check_against_measurements": {"summary": "The valence offsets were compared with published measurements on 103 pairs, whatever face was measured, and the conduction offsets on 40, many of them derived from measured gaps. They were 0.91 and 0.93 eV off (root mean square). Half of the valence offsets were within 0.38 eV, but 19 missed by over 1 eV, and the worst by 3.9 eV. Sorted afterwards, those with a face that is said to be made neutral by a partly filled plane, or with a warning of a field, did no better than predicting no change, and those with a gap of over 6 eV were about 1.2 eV off. The work and the dipole are unchecked. About a fifth of the library was added after this comparison: most of its magnets, ordered alloys and semimetals, every crystal of over 24 atoms, and those with Pr, Nd or a noble gas.", "properties": {"valence offset": {"bar": "missed, with a mean error in a change of 0.92 eV, against a bar of 0.35 and 1.76 for predicting no change", "least_change_taken_as_resolved": "0.95 eV"}, "conduction offset": {"bar": "missed, with a mean error in a change of 0.70 eV, against a bar of 0.35 and 1.42 for predicting no change", "least_change_taken_as_resolved": "0.95 eV"}}}, "known_limit": "Our DFT code often warns that a k-mesh, which is shifted off Γ, lacks the crystal's symmetry. For 107 bulk crystals with that warning, the HSE06 gaps were within 0.1 eV of VASP's. Its effect on the slabs is untested.", "warnings": ["Nothing tests how far the two crystals would react in time, or whether this interface could be grown. Other faces, endings or oxygen contents can give very different values."], "caution": "Some of these results are doubtful; see the notes after them.", "substrate": {"formula": "HfO2", "space_group": "Pbca", "lattice_lengths_A": [5.037, 9.968, 5.214], "face": "(011)", "cells_in_the_ending": 1, "outer_planes_before_relaxing": "HfO, HfO₂ at 0.4 Å, O₃ at 0.8 Å, HfO at 1.2 Å", "on_the_relaxed_bare_face": "each element's outermost atom lies at a depth of 0.0 Å for O and 0.7 Å for Hf", "hse06_gap_eV": 6.01, "r2scan_rvv10_gap_without_spin_orbit_coupling_eV": 4.88, "spin_orbit_coupling_included": true, "bare_ionisation_energy_eV": 7.67, "bare_electron_affinity_eV": 1.66}, "film": {"formula": "Nb2O5", "space_group": "C2/c", "lattice_lengths_A": [12.77, 4.868, 5.545], "face": "(100)", "cells_in_the_ending": 1, "outer_planes_before_relaxing": "O₂, Nb₂ at 0.8 Å, O₂ at 1.2 Å, O₂ at 2.5 Å", "on_the_relaxed_bare_face": "each element's outermost atom lies at a depth of 0.0 Å for O and 0.7 Å for Nb", "note": "The lattice lengths are the unstrained crystal's, and the bare levels the strained film's.", "hse06_gap_eV": 4.11, "r2scan_rvv10_gap_without_spin_orbit_coupling_eV": 3.09, "spin_orbit_coupling_included": true, "bare_ionisation_energy_eV": 8.67, "bare_electron_affinity_eV": 4.57}, "fit": "2 cells of Nb₂O₅(100) on 1 of HfO₂(011), with [010] along [100], in 56.7 Å² and 180 atoms; the film is strained by +3.5% and +1.4% in the plane and −1.7% along its normal", "values": {"valence_offset_eV": -0.36, "conduction_offset_eV": -2.27, "work_of_separation_J_per_m2": 1.89, "shortest_distance_across_A": 2.0, "interface_dipole_eV": 0.64, "alignment": "staggered (type II), with the lower conduction edge in Nb₂O₅ and the higher valence edge in HfO₂"}, "standard_errors": {}, "definitions": {"valence_offset_eV": "The film's valence edge less the substrate's.", "conduction_offset_eV": "The film's conduction edge less the substrate's.", "work_of_separation_J_per_m2": "The energy to part the interface into two relaxed slabs, with the film still strained.", "shortest_distance_across_A": "The shortest distance between an atom of the substrate and one of the film.", "interface_dipole_eV": "How far joining raises the film's levels against the substrate's, from where a common vacuum level puts them."}, "search": ["the learned potential PET-MAD, with D3's dispersion, relaxed 32 placings, and has a work of separation of 1.87 J/m² for this one", "HfO₂ ends, before relaxing and in one cell of its face, in HfO, HfO₂ at 0.4 Å, O₃ at 0.8 Å, HfO at 1.2 Å", "Nb₂O₅ ends, before relaxing and in one cell of its face, in O₂, Nb₂ at 0.8 Å, O₂ at 1.2 Å, O₂ at 2.5 Å"], "other_endings": [], "bonding": "shortest distance across 2.00 Å (Nb–O, the film's atom first); contacts within 1.17 times their covalent radii and 0.7 Å of both atoms' shortest: Nb–O 3.5 per nm² at 2.00–2.01 Å, O–Hf 7.1 per nm² at 2.01–2.37 Å", "structure": {"cell_A": [[5.037, 0.0, 0.0], [0.0, 11.249, 0.0], [0.0, 0.0, 50.4]], "symbols": "Hf O Hf O O O O O O Hf O Hf Hf O Hf O O O O O O Hf O Hf Hf O Hf O O O O O O Hf O Hf Hf O Hf O O O O O O Hf O Hf Hf O Hf O O O O O O Hf O Hf Hf O Hf O O O O O O Hf O Hf Hf O Hf O O O O O O Hf O Hf Hf O Hf O O O O O O Hf O Hf O O Nb Nb O O O O O O Nb Nb O O O O Nb Nb O O O O O O Nb Nb O O O O Nb Nb O O O O O O Nb Nb O O O O Nb Nb O O O O O O Nb Nb O O O O Nb Nb O O O O O O Nb Nb O O O O Nb Nb O O O O O O Nb Nb O O", "substrate_atoms": 96, "positions_from_the_learned_potential_A": [[4.28, 10.66, 7.8], [0.53, 0.67, 7.01], [1.38, 4.96, 7.72], [2.39, 6.56, 7.15], [2.56, 3.29, 7.8], [0.1, 3.3, 7.92], [2.68, 9.3, 8.09], [0.12, 8.84, 7.95], [4.64, 5.66, 8.36], [3.68, 7.47, 8.4], [3.07, 0.69, 8.72], [1.3, 1.78, 8.5], [3.85, 3.84, 9.39], [2.06, 5.07, 9.55], [1.35, 9.25, 9.7], [0.37, 11.08, 9.49], [0.03, 7.66, 10.16], [2.56, 7.58, 10.18], [0.06, 2.3, 10.25], [2.56, 2.43, 10.43], [3.1, 10.03, 10.69], [3.75, 0.72, 10.74], [4.47, 5.0, 11.02], [1.21, 6.14, 11.09], [3.83, 8.39, 11.78], [0.64, 9.46, 11.77], [1.23, 2.57, 12.09], [1.88, 4.49, 12.21], [2.51, 0.84, 12.41], [5.02, 0.79, 12.52], [2.51, 6.88, 12.62], [5.02, 6.82, 12.73], [4.37, 3.17, 12.95], [3.75, 5.11, 13.03], [3.18, 9.52, 13.33], [1.29, 10.56, 13.36], [3.75, 1.52, 14.1], [1.86, 2.56, 14.12], [1.29, 6.97, 14.42], [0.66, 8.91, 14.5], [0.01, 5.26, 14.72], [2.53, 5.2, 14.83], [0.01, 0.05, 14.93], [2.53, 11.24, 15.04], [3.18, 7.59, 15.26], [3.81, 9.52, 15.34], [4.37, 2.69, 15.64], [1.23, 3.73, 15.67], [3.81, 5.94, 16.41], [0.66, 6.98, 16.43], [1.23, 0.14, 16.73], [1.86, 2.08, 16.81], [2.51, 9.67, 17.03], [5.02, 9.62, 17.14], [2.51, 4.47, 17.24], [5.02, 4.41, 17.35], [4.37, 0.75, 17.57], [3.75, 2.69, 17.65], [3.18, 7.11, 17.95], [1.29, 8.15, 17.98], [3.75, 10.35, 18.72], [1.86, 0.14, 18.74], [1.29, 4.56, 19.04], [0.66, 6.49, 19.12], [0.01, 2.84, 19.34], [2.53, 2.78, 19.45], [0.01, 8.88, 19.55], [2.54, 8.81, 19.63], [3.17, 5.17, 19.86], [3.82, 7.08, 19.95], [4.4, 0.23, 20.3], [1.22, 1.3, 20.31], [3.81, 3.53, 21.04], [0.62, 4.61, 21.04], [1.26, 8.96, 21.3], [1.95, 10.88, 21.34], [2.52, 7.27, 21.6], [5.02, 7.27, 21.76], [2.47, 2.1, 21.92], [5.02, 1.99, 22.0], [4.62, 9.76, 22.54], [3.68, 0.38, 22.37], [3.12, 4.64, 22.56], [1.26, 5.75, 22.67], [3.73, 7.89, 23.35], [1.91, 8.95, 23.3], [1.27, 2.15, 23.77], [0.56, 4.08, 23.76], [4.86, 0.7, 24.17], [2.29, 0.34, 23.87], [0.01, 6.52, 24.2], [2.55, 6.46, 24.13], [3.03, 3.0, 24.78], [3.78, 4.9, 24.55], [4.1, 9.08, 25.06], [0.83, 10.2, 24.38], [1.73, 10.75, 43.39], [1.57, 2.31, 43.38], [2.81, 1.1, 42.68], [0.5, 3.91, 42.68], [4.15, 2.4, 42.76], [4.19, 10.83, 42.75], [1.02, 3.84, 40.87], [2.3, 1.03, 40.87], [4.46, 1.93, 39.52], [3.9, 10.37, 39.52], [0.41, 3.37, 39.12], [2.91, 0.56, 39.12], [1.32, 10.94, 38.36], [2.0, 2.5, 38.36], [4.52, 3.6, 37.27], [3.84, 0.79, 37.27], [0.38, 11.17, 36.5], [2.95, 2.73, 36.5], [1.41, 1.33, 36.11], [1.92, 4.14, 36.11], [3.62, 2.21, 34.78], [4.74, 10.64, 34.79], [1.92, 0.28, 33.46], [1.4, 3.09, 33.46], [2.94, 1.69, 33.07], [0.38, 4.5, 33.07], [3.84, 3.64, 32.3], [4.52, 0.82, 32.3], [2.0, 1.94, 31.2], [1.34, 4.72, 31.18], [2.9, 3.87, 30.37], [0.39, 1.06, 30.53], [3.93, 10.92, 30.06], [4.43, 2.47, 30.04], [1.15, 0.61, 28.79], [2.23, 3.46, 28.63], [4.74, 4.73, 26.44], [3.91, 1.86, 27.2], [0.29, 0.49, 27.18], [2.6, 3.07, 26.75], [1.17, 2.05, 26.12], [1.46, 10.52, 26.26], [1.73, 5.12, 43.39], [1.57, 7.93, 43.38], [2.81, 6.73, 42.68], [0.5, 9.54, 42.68], [4.15, 8.02, 42.76], [4.19, 5.21, 42.75], [1.02, 9.47, 40.87], [2.3, 6.65, 40.87], [4.46, 7.56, 39.52], [3.9, 4.75, 39.52], [0.41, 8.99, 39.12], [2.91, 6.18, 39.12], [1.32, 5.32, 38.36], [2.0, 8.13, 38.36], [4.52, 9.23, 37.27], [3.84, 6.41, 37.27], [0.38, 5.54, 36.5], [2.95, 8.36, 36.5], [1.41, 6.95, 36.11], [1.92, 9.77, 36.11], [3.62, 7.83, 34.78], [4.74, 5.02, 34.79], [1.92, 5.9, 33.46], [1.4, 8.72, 33.46], [2.94, 7.31, 33.07], [0.38, 10.13, 33.07], [3.84, 9.26, 32.3], [4.52, 6.44, 32.3], [2.01, 7.54, 31.19], [1.32, 10.36, 31.2], [2.9, 9.48, 30.4], [0.42, 6.66, 30.45], [3.94, 5.28, 30.0], [4.49, 8.1, 30.05], [1.13, 6.17, 28.68], [2.38, 8.99, 28.67], [4.04, 10.46, 27.31], [4.2, 7.34, 27.19], [0.82, 6.16, 26.86], [3.14, 8.76, 26.83], [1.62, 7.83, 26.21], [2.31, 5.01, 26.3]], "relaxed_positions_A": [[4.28, 10.66, 7.8], [0.53, 0.67, 7.01], [1.38, 4.96, 7.72], [2.39, 6.56, 7.15], [2.56, 3.29, 7.8], [0.1, 3.3, 7.92], [2.68, 9.3, 8.09], [0.12, 8.84, 7.95], [4.64, 5.66, 8.36], [3.68, 7.47, 8.4], [3.07, 0.69, 8.72], [1.3, 1.78, 8.5], [3.85, 3.84, 9.39], [2.06, 5.07, 9.55], [1.35, 9.25, 9.7], [0.37, 11.08, 9.49], [0.03, 7.66, 10.16], [2.56, 7.58, 10.18], [0.06, 2.3, 10.25], [2.56, 2.43, 10.43], [3.1, 10.03, 10.69], [3.75, 0.72, 10.74], [4.47, 5.0, 11.02], [1.21, 6.14, 11.09], [3.83, 8.39, 11.78], [0.64, 9.46, 11.77], [1.23, 2.57, 12.09], [1.88, 4.49, 12.21], [2.51, 0.84, 12.41], [5.02, 0.79, 12.52], [2.51, 6.88, 12.62], [5.02, 6.82, 12.73], [4.37, 3.17, 12.95], [3.75, 5.11, 13.03], [3.18, 9.52, 13.33], [1.29, 10.56, 13.36], [3.75, 1.52, 14.1], [1.86, 2.56, 14.12], [1.29, 6.97, 14.42], [0.66, 8.91, 14.5], [0.01, 5.26, 14.72], [2.53, 5.2, 14.83], [0.01, 0.05, 14.93], [2.53, 11.24, 15.04], [3.18, 7.59, 15.26], [3.81, 9.52, 15.34], [4.37, 2.69, 15.64], [1.23, 3.73, 15.67], [3.81, 5.94, 16.41], [0.66, 6.98, 16.43], [1.23, 0.14, 16.73], [1.86, 2.08, 16.81], [2.51, 9.67, 17.03], [5.02, 9.62, 17.14], [2.51, 4.47, 17.24], [5.02, 4.41, 17.35], [4.37, 0.75, 17.57], [3.75, 2.69, 17.65], [3.18, 7.11, 17.95], [1.29, 8.15, 17.98], [3.75, 10.35, 18.72], [1.86, 0.14, 18.74], [1.29, 4.56, 19.04], [0.66, 6.49, 19.12], [0.01, 2.84, 19.34], [2.53, 2.78, 19.45], [0.01, 8.88, 19.55], [2.55, 8.81, 19.64], [3.18, 5.16, 19.87], [3.81, 7.08, 19.94], [4.39, 0.23, 20.31], [1.22, 1.3, 20.3], [3.81, 3.53, 21.03], [0.63, 4.6, 21.05], [1.26, 8.96, 21.29], [1.94, 10.88, 21.35], [2.52, 7.26, 21.6], [5.02, 7.27, 21.76], [2.47, 2.1, 21.92], [5.02, 1.99, 22.01], [4.62, 9.75, 22.54], [3.68, 0.38, 22.37], [3.12, 4.65, 22.56], [1.26, 5.75, 22.66], [3.73, 7.88, 23.35], [1.92, 8.94, 23.29], [1.26, 2.15, 23.75], [0.57, 4.08, 23.76], [4.85, 0.69, 24.18], [2.28, 0.34, 23.86], [0.01, 6.52, 24.22], [2.55, 6.45, 24.13], [3.03, 2.99, 24.78], [3.78, 4.9, 24.54], [4.09, 9.07, 25.06], [0.84, 10.2, 24.36], [1.74, 10.76, 43.37], [1.58, 2.32, 43.36], [2.82, 1.11, 42.66], [0.51, 3.93, 42.66], [4.15, 2.41, 42.74], [4.2, 10.85, 42.73], [1.03, 3.86, 40.85], [2.3, 1.04, 40.85], [4.46, 1.95, 39.5], [3.91, 10.38, 39.5], [0.42, 3.38, 39.1], [2.92, 0.57, 39.1], [1.33, 10.96, 38.34], [2.01, 2.52, 38.34], [4.53, 3.62, 37.25], [3.84, 0.8, 37.25], [0.38, 11.18, 36.48], [2.95, 2.74, 36.48], [1.41, 1.34, 36.1], [1.93, 4.16, 36.09], [3.63, 2.22, 34.77], [4.75, 10.66, 34.77], [1.93, 0.29, 33.44], [1.41, 3.11, 33.44], [2.95, 1.7, 33.05], [0.39, 4.52, 33.05], [3.85, 3.65, 32.28], [4.53, 0.83, 32.28], [2.0, 1.95, 31.19], [1.34, 4.74, 31.17], [2.9, 3.87, 30.35], [0.4, 1.06, 30.5], [3.94, 10.93, 30.03], [4.44, 2.48, 30.03], [1.16, 0.61, 28.77], [2.23, 3.47, 28.62], [4.72, 4.73, 26.44], [3.92, 1.86, 27.2], [0.29, 0.48, 27.16], [2.61, 3.06, 26.73], [1.17, 2.04, 26.12], [1.45, 10.51, 26.25], [1.74, 5.14, 43.37], [1.58, 7.95, 43.36], [2.82, 6.74, 42.66], [0.51, 9.55, 42.66], [4.15, 8.04, 42.74], [4.2, 5.22, 42.73], [1.03, 9.48, 40.85], [2.3, 6.67, 40.85], [4.46, 7.57, 39.5], [3.91, 4.76, 39.5], [0.42, 9.01, 39.1], [2.92, 6.19, 39.1], [1.33, 5.33, 38.34], [2.01, 8.14, 38.34], [4.53, 9.24, 37.25], [3.84, 6.43, 37.25], [0.38, 5.56, 36.48], [2.95, 8.37, 36.48], [1.41, 6.97, 36.1], [1.93, 9.78, 36.09], [3.63, 7.84, 34.77], [4.75, 5.03, 34.77], [1.93, 5.92, 33.44], [1.41, 8.73, 33.44], [2.95, 7.33, 33.05], [0.39, 10.14, 33.05], [3.85, 9.27, 32.28], [4.53, 6.46, 32.28], [2.01, 7.55, 31.17], [1.32, 10.38, 31.18], [2.9, 9.49, 30.37], [0.43, 6.67, 30.42], [3.94, 5.29, 29.99], [4.49, 8.11, 30.04], [1.13, 6.18, 28.67], [2.37, 9.0, 28.67], [4.02, 10.47, 27.3], [4.2, 7.35, 27.18], [0.81, 6.15, 26.84], [3.14, 8.76, 26.81], [1.61, 7.83, 26.2], [2.29, 5.01, 26.29]], "largest_force_eV_per_A": 0.035}, "notes_on_the_results": {"warnings": ["Alone, the slab of Nb₂O₅ has states deep in its gap, as a face that isn't fully reconstructed does. Its bare levels, the dipole and the work may therefore be far from a real surface's, and so may the line-up where the crystals hardly bond."]}, "run_times": ["structure search with the learned potential PET-MAD and D3 (180 atoms): 538 s on 16 vCPUs (AMD EPYC).", "r²SCAN+rVV10 potentials and edges of a bulk crystal in our DFT code, 2 runs (14 to 24 atoms): 8 to 12 s each on 16 vCPUs (Intel Xeon).", "HSE06 band edges of a bulk crystal in our DFT code (24 atoms): 25 s on 60 vCPUs (AMD EPYC).", "HSE06 band edges of a bulk crystal in our DFT code (14 atoms): 19 s on 16 vCPUs (Intel Xeon).", "r²SCAN+rVV10 relaxation of a slab in our DFT code, 3 runs (84 to 180 atoms): 84 to 736 s each on 16 vCPUs (AMD EPYC).", "r²SCAN+rVV10 single point of a slab in our DFT code, 3 runs (84 to 180 atoms): 29 to 200 s each on 16 vCPUs (AMD EPYC)."]}